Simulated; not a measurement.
{"series": "Selective deposition: Mo(C₆H₆)₂ [bis(benzene)molybdenum] on a layer of each inhibitor on bare W(110)", "what_changes": "the inhibitor", "about": "These values are gathered from the members' own records, and the series may have further members that aren't given here. A pair of members is compared in the methods that have both. The methods disagree on it if two put it in opposite orders, each by more than any stated margin, and it's otherwise too close to tell if one is within that margin. Signs are counted likewise. A percentage is null where the mean size is within the margin. Agreement between methods doesn't show that they're right.", "quantities": [{"quantity": "the whole precursor's adsorption energy on the full layer, in eV", "methods_and_checks": ["Plane-wave PAW DFT on slabs in the DFT code. Learned potentials proposed the structures, r²SCAN+rVV10 converged them, and any other method is a single point on those. Energies have no zero-point terms. Each member has the fastest of its searched reactions, by transition-state theory at 250 °C and 10 Pa, so the sort can change along the series. A product can fall back until its by-product leaves, or until a further step uses it up, which is assumed to take a second. An H atom that splits off an arriving molecule on a metal is assumed not to return. The layer is one packing in a small periodic cell, on an ideal slab, and a missing molecule repeats in every cell. A real layer has a range of gaps, and boundaries and dirt, and can spread aside to make room. A co-reactant can also change it, as by hydrolysing a silane's remaining ligands. So these numbers don't say whether a real film grows. No barrier in a layer has been checked against a measurement. Forty cases on layers were searched again, from another seed and with twice the effort. In r²SCAN+rVV10, 76 bound states moved by 0.06 eV on average (5% of the binding), and three were lower by 0.2 to 0.9 eV. 126 reactions' tops moved by 0.15 eV (13% of their mean distance from the gas's level): 12 were lower by 0.2 to 1.3 eV, and 14 higher by 0.2 to 1.0. So the fastest rate at 250 °C moved over a hundredfold on 17 of 75 faces. Both searches share their potentials and their rules for sites, and can miss the same path. These are calculated steps on ideal slabs, and no forecast of whether or where a film grows, even where the methods agree. A rule that we built on such steps called 22 of 50 published cases of selective deposition rightly (44%), where always saying “no selectivity” gets 25."], "members": [{"member": "AcOH [acetic acid]", "r²SCAN+rVV10": -0.45, "rev-vdW-DF2": -0.36, "optB88-vdW": -0.53}, {"member": "SiMe₂(NMe₂)₂ [bis(dimethylamino)dimethylsilane]", "r²SCAN+rVV10": -0.63, "rev-vdW-DF2": -0.5, "optB88-vdW": -0.72}, {"member": "SiMe₃(NMe₂) [(dimethylamino)trimethylsilane]", "note": "It binds more strongly beyond a barrier to its entry. ", "r²SCAN+rVV10": -0.53, "rev-vdW-DF2": -0.45, "optB88-vdW": -0.67}]}, {"quantity": "the energy of the fastest reaction's top on the full layer, from the reactants, in eV", "methods_and_checks": ["Plane-wave PAW DFT on slabs in the DFT code. Learned potentials proposed the structures, r²SCAN+rVV10 converged them, and any other method is a single point on those. Energies have no zero-point terms. Each member has the fastest of its searched reactions, by transition-state theory at 250 °C and 10 Pa, so the sort can change along the series. A product can fall back until its by-product leaves, or until a further step uses it up, which is assumed to take a second. An H atom that splits off an arriving molecule on a metal is assumed not to return. The layer is one packing in a small periodic cell, on an ideal slab, and a missing molecule repeats in every cell. A real layer has a range of gaps, and boundaries and dirt, and can spread aside to make room. A co-reactant can also change it, as by hydrolysing a silane's remaining ligands. So these numbers don't say whether a real film grows. No barrier in a layer has been checked against a measurement. Forty cases on layers were searched again, from another seed and with twice the effort. In r²SCAN+rVV10, 76 bound states moved by 0.06 eV on average (5% of the binding), and three were lower by 0.2 to 0.9 eV. 126 reactions' tops moved by 0.15 eV (13% of their mean distance from the gas's level): 12 were lower by 0.2 to 1.3 eV, and 14 higher by 0.2 to 1.0. So the fastest rate at 250 °C moved over a hundredfold on 17 of 75 faces. Both searches share their potentials and their rules for sites, and can miss the same path. These are calculated steps on ideal slabs, and no forecast of whether or where a film grows, even where the methods agree. A rule that we built on such steps called 22 of 50 published cases of selective deposition rightly (44%), where always saying “no selectivity” gets 25."], "members": [{"member": "AcOH [acetic acid]", "note": "[C₂H₃O₂]* + Mo(C₆H₆)₂ → [C₂H₃O₂]Mo(C₆H₆)* + C₆H₆, where the inhibitor's group is in square brackets. Its top is a constrained structure, and no saddle.", "rev-vdW-DF2": 2.27, "optB88-vdW": 1.93}, {"member": "SiMe₂(NMe₂)₂ [bis(dimethylamino)dimethylsilane]", "note": "Mo(C₆H₆)₂ → C₁₂H₁₁Mo* + H*, by C–H scission. Somewhere on its path inhibitors have moved across the face, with no barrier calculated for that.", "r²SCAN+rVV10": 0.5, "rev-vdW-DF2": 0.67, "optB88-vdW": 0.52}, {"member": "SiMe₃(NMe₂) [(dimethylamino)trimethylsilane]", "note": "Mo(C₆H₆)₂ → C₁₂H₁₁Mo* + H*, by C–H scission. Its top is a constrained structure, and no saddle. Somewhere on its path inhibitors have moved across the face, with no barrier calculated for that.", "r²SCAN+rVV10": 0.41, "rev-vdW-DF2": 0.51, "optB88-vdW": 0.14}]}, {"quantity": "the whole precursor's adsorption energy on the layer with one molecule missing, in eV", "methods_and_checks": ["Plane-wave PAW DFT on slabs in the DFT code. Learned potentials proposed the structures, r²SCAN+rVV10 converged them, and any other method is a single point on those. Energies have no zero-point terms. Each member has the fastest of its searched reactions, by transition-state theory at 250 °C and 10 Pa, so the sort can change along the series. A product can fall back until its by-product leaves, or until a further step uses it up, which is assumed to take a second. An H atom that splits off an arriving molecule on a metal is assumed not to return. The layer is one packing in a small periodic cell, on an ideal slab, and a missing molecule repeats in every cell. A real layer has a range of gaps, and boundaries and dirt, and can spread aside to make room. A co-reactant can also change it, as by hydrolysing a silane's remaining ligands. So these numbers don't say whether a real film grows. No barrier in a layer has been checked against a measurement. Forty cases on layers were searched again, from another seed and with twice the effort. In r²SCAN+rVV10, 76 bound states moved by 0.06 eV on average (5% of the binding), and three were lower by 0.2 to 0.9 eV. 126 reactions' tops moved by 0.15 eV (13% of their mean distance from the gas's level): 12 were lower by 0.2 to 1.3 eV, and 14 higher by 0.2 to 1.0. So the fastest rate at 250 °C moved over a hundredfold on 17 of 75 faces. Both searches share their potentials and their rules for sites, and can miss the same path. These are calculated steps on ideal slabs, and no forecast of whether or where a film grows, even where the methods agree. A rule that we built on such steps called 22 of 50 published cases of selective deposition rightly (44%), where always saying “no selectivity” gets 25."], "members": [{"member": "AcOH [acetic acid]", "r²SCAN+rVV10": -0.4, "rev-vdW-DF2": -0.31, "optB88-vdW": -0.47}, {"member": "SiMe₂(NMe₂)₂ [bis(dimethylamino)dimethylsilane]", "r²SCAN+rVV10": -4.17, "rev-vdW-DF2": -3.49, "optB88-vdW": -3.27}, {"member": "SiMe₃(NMe₂) [(dimethylamino)trimethylsilane]", "r²SCAN+rVV10": -3.51, "rev-vdW-DF2": -2.99, "optB88-vdW": -2.75}]}, {"quantity": "the energy of the fastest reaction's top on the layer with one molecule missing, from the reactants, in eV", "methods_and_checks": ["Plane-wave PAW DFT on slabs in the DFT code. Learned potentials proposed the structures, r²SCAN+rVV10 converged them, and any other method is a single point on those. Energies have no zero-point terms. Each member has the fastest of its searched reactions, by transition-state theory at 250 °C and 10 Pa, so the sort can change along the series. A product can fall back until its by-product leaves, or until a further step uses it up, which is assumed to take a second. An H atom that splits off an arriving molecule on a metal is assumed not to return. The layer is one packing in a small periodic cell, on an ideal slab, and a missing molecule repeats in every cell. A real layer has a range of gaps, and boundaries and dirt, and can spread aside to make room. A co-reactant can also change it, as by hydrolysing a silane's remaining ligands. So these numbers don't say whether a real film grows. No barrier in a layer has been checked against a measurement. Forty cases on layers were searched again, from another seed and with twice the effort. In r²SCAN+rVV10, 76 bound states moved by 0.06 eV on average (5% of the binding), and three were lower by 0.2 to 0.9 eV. 126 reactions' tops moved by 0.15 eV (13% of their mean distance from the gas's level): 12 were lower by 0.2 to 1.3 eV, and 14 higher by 0.2 to 1.0. So the fastest rate at 250 °C moved over a hundredfold on 17 of 75 faces. Both searches share their potentials and their rules for sites, and can miss the same path. These are calculated steps on ideal slabs, and no forecast of whether or where a film grows, even where the methods agree. A rule that we built on such steps called 22 of 50 published cases of selective deposition rightly (44%), where always saying “no selectivity” gets 25."], "members": [{"member": "AcOH [acetic acid]", "note": "[C₂H₃O₂]* + Mo(C₆H₆)₂ → [C₂H₃O₂]Mo(C₆H₆)* + C₆H₆, where the inhibitor's group is in square brackets. Its top is a constrained structure, and no saddle. The path was still rising at its top, so the true one may be higher, unless that rise was only the springs' strain. The full layer has an easier path, which does worse without the missing molecule.", "r²SCAN+rVV10": 2.66, "rev-vdW-DF2": 2.98, "optB88-vdW": 2.67}, {"member": "SiMe₂(NMe₂)₂ [bis(dimethylamino)dimethylsilane]", "note": "Mo(C₆H₆)₂ → C₁₂H₁₁Mo* + H*, by C–H scission.", "r²SCAN+rVV10": -3.81, "rev-vdW-DF2": -3.16, "optB88-vdW": -2.92}, {"member": "SiMe₃(NMe₂) [(dimethylamino)trimethylsilane]", "note": "Mo(C₆H₆)₂ → C₁₂H₁₁Mo* + H*, by C–H scission.", "r²SCAN+rVV10": -3.44, "rev-vdW-DF2": -2.92, "optB88-vdW": -2.66}]}]}